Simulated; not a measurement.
{"what": "One Ar atom of 15 eV hits Si(100)-(2×1), with one Br on each dimer atom, along the normal, as an ion from a plasma would", "aimed_at": "a point 0.1 Å from the highest atom, which is Br", "series": "Other records change one of the energy, the projectile, the angle, the aim and the surface.", "method": "Born–Oppenheimer dynamics on r²SCAN forces from plane-wave PAW DFT in VASP, at a cutoff of 400 eV, with the PAW files Si_GW, H_GW, Br_GW and Ar_GW, the Γ point, Gaussian smearing of 0.08 eV and no dipole correction. Our script moved the atoms by velocity Verlet, with a varying time step. The slab was relaxed in r²SCAN, to forces of 0.04 eV/Å, and starts at rest, with no thermal or zero-point motion. The Ar arrives as a neutral atom with 15 eV far from the surface, and stands for an ion that has been neutralised on its way in. The atoms at the slab's back are on weak springs, with friction and a mass of at least 16 daltons, so that they take up the shock as a deep solid would. Atoms over 6.1 Å to the side of the first contact have a weaker friction, which takes up what would have spread sideways, unless the projectile has touched them or they're off their sites. Spin-polarised states are tried as atoms come loose. They're also tried every 70 steps while a bond is broken. If a trial's state is lower, and the atom or group that gains the moment is loose, that gets the difference back as motion, having been pulled back by too high a state. Otherwise the difference is lost. Whatever comes clear of the slab is taken out of the cell, and its energy is corrected for the rest of its way by calculating it and the slab apart. The run ends 60 fs after the last atom had 1 eV or was on its way out, or at a limit of time or steps. It goes on for up to 510 fs after the hardest collision while a halogen, or a projectile heavier than He, is driven in and most of the energy is potential, since it may then rebound. If a bond has changed, an atom other than H is over 2 Å from its place, or the slab has gained or lost an atom, it's then relaxed with its back held, which is a sudden quench.", "surface": "The slab was cut from the bulk crystal, with 7 atomic layers and an H-capped back. The lowest 2 layers and their H are held. For this impact it was repeated sideways, to 2 times the area and thickened by 2.7 Å of its crystal. The cell is Si₁₄₄Br₁₆H₃₂, over 236 Å², and 13.7 Å thick. Here only 64 atoms count as its back, and the rest are free.", "known_errors": "This is one trajectory, and no yield or mean. The first collision changes smoothly with the aim and the energy, but what leaves and what damage stays can change wholly with a shift of a few tenths of an Å, as a real surface's vibrations would bring. The surface is undamaged, where one under a plasma is soon disordered. The electrons stay in their ground state, so an ion's neutralisation energy and any heating of the electrons are left out. The usual cells' sizes and frictions were tested with the learned potential NEP89 and a ZBL repulsion, on 780 impacts of Ar at 25 to 75 eV on 13 surfaces, against cells of about 800 to 1,500 atoms, which for the amorphous ones were wider but no deeper. The projectile's fate was the same in 97%, and the energy that it kept differed by a mean 0.4% of the impact's. Where either cell lost an atom off its top, both lost as many in about 70%. The counts of broken bonds differed by 28% of their mean. This sort of impact hasn't been checked against measurements.", "depths": "Depths count down from the host's top, which is the highest atom of its own elements in the slab at rest, outside any loose molecule, and are negative above that. Bonds are judged by distance.", "first_atoms_near_the_line_of_flight_in_r²SCAN": [{"atom": "Br", "depth_Å": -2.1, "off_the_line_by_Å": 0.1, "bonded_to": "1 Si", "its_shortest_bond_Å": 2.22, "Bader_charge_e": -0.65}, {"atom": "Si", "depth_Å": 0.01, "off_the_line_by_Å": 0.7, "bonded_to": "3 Si and 1 Br", "its_shortest_bond_Å": 2.22, "Bader_charge_e": 0.57}, {"atom": "Si", "depth_Å": 1.21, "off_the_line_by_Å": 1.83, "bonded_to": "4 Si", "its_shortest_bond_Å": 2.35}, {"atom": "Si", "depth_Å": 3.84, "off_the_line_by_Å": 1.94, "bonded_to": "4 Si", "its_shortest_bond_Å": 2.37}], "outcome_in_r²SCAN": "The Ar is reflected, and keeps 2.92 eV (19.5% of its energy). Nothing else leaves within 566 fs. No bond is left broken or new.", "the_trajectory_in_r²SCAN": {"fs": 566, "steps": 200, "the_projectile's_greatest_depth_Å": -3.64, "its_closest_approaches_Å": {"Br": 1.74}, "what_came_clear": [{"what": "Ar", "through": "the top", "clear_after_fs": 71, "kinetic_energy_far_away_eV": 2.92, "degrees_from_the_normal": 11, "turned_by_degrees": 169, "cost_of_the_rest_of_its_way_when_taken_out_eV": 0.03}], "greatest_kinetic_energy_of_one_of_the_slab's_atoms_eV": {"Si": {"in_the_trajectory": 4.3, "from_a_head-on_collision_of_two_free_atoms": 14.54}, "Br": {"in_the_trajectory": 8.19, "from_a_head-on_collision_of_two_free_atoms": 13.33}}, "where_the_energy_is_at_the_end_eV": {"the_motion_of_all_that_left": 2.92, "the_motion_of_all_that_stayed": 4.02, "potential_energy": 4.86, "taken_up_by_friction": 3.44, "lost_by_the_total's_error": -0.24}, "some_steps": {"columns": ["fs", "the projectile's depth, Å", "its kinetic energy, eV", "its nearest atom, Å", "the slab's kinetic energy, eV", "the potential energy, eV"], "rows": [[1.3, -5.99, 15.01, "Br 3.90", 0.0, -0.01], [8.9, -5.34, 14.98, "Br 3.25", 0.0, 0.03], [16.6, -4.69, 14.38, "Br 2.60", 0.01, 0.64], [24.8, -4.05, 9.89, "Br 1.99", 0.23, 4.92], [33.0, -3.66, 0.8, "Br 1.74", 3.56, 10.77], [48.1, -3.93, 2.6, "Br 2.63", 9.7, 2.83], [66.0, -4.59, 2.95, "Br 3.91", 8.72, 3.48], [107.1, null, null, null, 5.7, 6.52], [527.1, null, null, null, 3.25, 6.11]]}}, "the_hardest_collision": {"about": "The step with the greatest force on the projectile, before anything had left. Its potential energy counts from the slab at rest and the projectile far away, and is a single point in each method on r²SCAN's structures. ", "fs": 33.0, "depth_Å": -3.66, "nearest_atom": "Br", "distance_Å": 1.74, "r²SCAN_force_eV_per_Å": 31.2, "the_projectile's_kinetic_energy_eV": 0.8, "potential_energy_eV": {"r²SCAN": 10.78, "r²SCAN+rVV10": 10.67, "PBEsol": 10.1, "RPBE": 10.91}, "the_methods'_spread": "0.81 eV, which is 5% of the impact's energy"}, "starting_structure": {"about": "36 atoms at and beneath the first contact, relaxed in r²SCAN. All places are in Cartesian Å, with x and y from the aim, and z from the host's top. The line of flight crosses x = y = 0 at z = 2.09.", "cell": [[10.872, 10.872, 0.0], [-10.872, 10.872, 0.0], [0.0, 0.0, 27.7]], "r²SCAN_gap_on_these_k-points_eV": 1.2, "atoms": ["Br -0.09 -0.04 2.10", "Br 2.63 2.67 2.10", "Br 2.65 -2.77 2.10", "Br -2.79 2.66 2.10", "Br -2.80 -2.76 2.10", "Br 5.37 -0.06 2.10", "Br -0.07 5.38 2.10", "Br -0.07 -5.49 2.10", "Br -5.51 -0.06 2.10", "Si 0.42 -0.55 -0.01", "Si 2.13 -2.26 0.00", "Si 3.14 2.17 -0.01", "Si -2.29 -3.27 -0.01", "Si -3.30 3.18 0.00", "Si 4.85 0.46 0.00", "Si -0.58 -4.98 0.00", "Si -0.58 5.89 0.00", "Si 3.93 -1.34 -1.20", "Si 1.21 -4.06 -1.20", "Si -1.51 4.10 -1.20", "Si -4.22 1.38 -1.20", "Si 1.35 1.24 -1.21", "Si -1.37 -1.47 -1.21", "Si 4.06 3.96 -1.21", "Si -4.09 -4.19 -1.21", "Si -0.08 2.67 -2.45", "Si -2.80 -0.04 -2.45", "Si 2.64 -0.05 -2.69", "Si -0.08 -2.77 -2.69", "Si -1.44 1.31 -3.84", "Si 1.28 4.03 -3.84", "Si -4.16 -1.41 -3.84", "Si 4.00 1.31 -4.02", "Si -1.44 -4.13 -4.02", "Si 1.28 -1.41 -4.02", "Si -0.10 -0.02 -5.29"]}, "run_times": ["r²SCAN relaxation in VASP (192 atoms): 1,240 s on 32 vCPUs (AMD EPYC).", "single points of a free atom or molecule in VASP, in several spin states (r²SCAN) (1 atoms): 32 s on 16 vCPUs (AMD EPYC).", "a leg of a r²SCAN trajectory in VASP, 3 runs (193 atoms): 1,794 to 7,304 s each on 32 vCPUs (AMD EPYC).", "single points in VASP (r²SCAN, r²SCAN+rVV10, PBEsol, RPBE), 2 runs (192 to 193 atoms): 563 to 724 s each on 32 vCPUs (AMD EPYC).", "single points of a free atom or molecule in VASP, in several spin states (r²SCAN, r²SCAN+rVV10, PBEsol, RPBE) (1 atoms): 54 s on 16 vCPUs (AMD EPYC).", "r²SCAN relaxation in VASP, after an impact (192 atoms): 1,125 s on 32 vCPUs (AMD EPYC).", "r²SCAN single point in VASP, with Bader's charges by critic2 (192 atoms): 284 s on 32 vCPUs (AMD EPYC)."]}